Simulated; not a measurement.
{"property": "cleavage", "host": "SrF2", "host_structure": "fluorite-type", "plane": "(1 0 0)", "series": ["The cleavage of fluorite-type SrF2", "The cleavage of fluorite-type crystals on (1 0 0)"], "definition": "The work of separation is the energy to part the crystal at a cut, per unit area, and so is the sum of the two new faces' energies. The rigid one moves the two sides apart with no atom relaxed, and the traction is its slope with the opening. The cut is the one with the lowest relaxed work that was found in the plane's own cell, and the lowest work also counts any wider cell that was searched. Griffith's toughness is the stress intensity at which a sharp mode-I crack on this plane releases the lowest work, by anisotropic elasticity in plane strain. It is given as a range over the directions of the crack's front. It leaves out lattice trapping and plastic flow, so a ductile metal's real toughness is far higher. The z axis is the plane's normal, so a slab's upper face is (1 0 0).", "method": "r²SCAN in VASP 6.6.1 (a patched build), on 18 atoms that are 17.4 Å thick, in a cell of 4.09 × 4.09 Å, with about 12.5 Å of vacuum once they're apart. The learned potential PET-MAD ranked 2 cuts of the plane's own cell, and searched the lowest for other forms, in 34 relaxations from shakes and bursts of heat. It searched 3 doubled cells and the 2×2 one likewise, for reconstructions and stepped cuts, in 4033 more. r²SCAN then relaxed the starts that are listed, and every value and structure here is DFT's. No atom was added or removed, and a reconstruction of a longer period would be missed. Proposed forms in which a layer peels off were left out, since in a metastable crystal they begin another phase. So were clean faces on which the search's heat or hard shakes had put an atom on another element's site, or sunk one metal below another, which takes diffusion. The slab's middle, with 4 of its atoms, was held as in the crystal. The rest was relaxed on 16 k-points, and the energy is on 32 k-points, with Gaussian smearing of 0.07 eV and, where its faces differ, a dipole correction. A relaxation had that only if the slab has a gap and its two vacuum levels differ by over 1 eV. The closed cell has the same points in the plane, and its cut was opened by lengthening its third vector. All values are from plane waves to 600 eV and the PAW datasets Sr_sv_GW and F_GW_new. Stresses were corrected for the basis's Pulay stress. Moments, parallel on each face, were tried on the atoms that lose bonds, in the rigid cut and in any low slab with a gap under 0.6 eV. A magnetic state is given if it's over 4 meV lower, so where moments are just setting in, a traction can be too high by a few per cent of the peak. PBEsol and r²SCAN+rVV10 repeated the key energies, and the traction at r²SCAN's peak, as single points on its structures, strained to their own lattices, but for r²SCAN+rVV10, which is on r²SCAN's. HSE06 repeated the relaxed work on the unstrained structures and 16 k-points, with r²SCAN's change to the finer mesh added. The other functionals had the starting moments of r²SCAN's magnetic states, and tried no others. Bader's charges are from critic2. Neighbours are listed out to 3.06 Å, or to 1.22 times the nearest one's distance if that is more, and gaps are those on the k-mesh. There is no spin–orbit coupling, zero-point motion or temperature.", "known_errors": "On the cases calculated so far, the main method missed its check against published measurements, most of them taken from abstracts or at second hand: Griffith's toughness was off by 31% (0.18 MPa√m) at the median of 37 measured planes of brittle crystals, and too low in 25, and the order was right in 92% of the pairs whose measurements differ by over 30%. The plane of lowest toughness was one that is seen to cleave most readily in 36 of 47 crystals. In a sample of planes, a finer k-mesh or a thicker slab moved the work by under 1%, but by 3% where a face reconstructs deeply. Single points in a second code, our DFT code, on the same structures gave most works within 2%, and all within about 4%. With dispersion a slab still attracts its images: twice the vacuum raised such functionals' works by up to 0.013 J/m², which is 3% of a layered crystal's. A harder search of the wider cells was then added wherever a wider form competes, except in metallic elements, but such a plane may have a still lower one. The traction is that of the cut of the lowest rigid work, and on the learned potential another cut's peak is over 10% lower in 4% of planes.", "doubts": ["Some of these results are doubtful; see the notes after them."], "rigid_work_of_separation_J_per_m2": {"r2SCAN": 2.45, "PBEsol": 2.25, "r2SCAN+rVV10": 2.69}, "relaxed_work_of_separation_J_per_m2": {"r2SCAN": 1.886, "PBEsol": 1.72, "r2SCAN+rVV10": 2.1, "HSE06": 1.677}, "relaxed_work_of_separation_in_a_wider_cell_J_per_m2": {"r2SCAN": 1.735, "PBEsol": 1.528, "r2SCAN+rVV10": 1.989, "HSE06": 1.475}, "agreement_on_the_lowest_work": "The methods span 0.514 J/m², or 31% of their mean size.", "peak_traction_GPa": {"r2SCAN": 16.0, "PBEsol": 15.1, "r2SCAN+rVV10": 16.8}, "agreement_on_the_traction": "The methods span 1.7 GPa, or 11% of their mean size.", "opening_at_the_peak_r2SCAN_ang": 0.65, "Griffith_toughness_r2SCAN_MPa_sqrt_m": [0.42, 0.421], "stiffness_along_the_normal_r2SCAN_GPa": 127, "cut": {"bonds_broken_in_the_cell": "4 Sr–F of 2.51 Å, 6 F–F of 2.89 Å", "outermost_atoms": "1 F on both faces", "shape": "it shares one atomic plane's atoms between the sides", "bonds_broken_per_nm2": 59.7, "rigid_work_per_broken_bond_r2SCAN_eV": 0.26}, "perfect_crystal_r2SCAN": {"space_group": "Fm-3m (225)", "conventional_cell_to_which_the_indices_refer": {"a_ang": 5.789}, "gap_eV": 7.6, "atoms": [{"element": "Sr", "neighbours_ang": "8 F at 2.507", "bader_charge_e": 1.72}, {"element": "F", "neighbours_ang": "4 Sr at 2.507, 6 F at 2.894", "bader_charge_e": -0.86}]}, "rigid_opening_r2SCAN": {"columns": ["opening_ang", "energy_J_per_m2", "traction_GPa", "gap_eV"], "rows": ["0 | 0.0 | 0.0 | 7.6", "0.15 | 0.058 | 7.29 | 7.28", "0.3 | 0.206 | 12.1 | 6.89", "0.45 | 0.409 | 14.8 | 6.54", "0.6 | 0.64 | 15.9 | 6.22", "0.65 | 0.72 | 16.0 | 6.12", "0.8 | 0.956 | 15.5 | 5.86", "1.05 | 1.318 | 13.3 | 5.54", "1.4 | 1.718 | 9.6 | 5.28", "1.9 | 2.079 | 5.23 | 5.14", "2.6 | 2.316 | 1.95 | 5.12", "3.6 | 2.423 | 0.5 | 5.15", "apart | 2.454 | – | 5.18"]}, "starts_on_the_coarser_mesh_r2SCAN": [{"start": "the rigid cut", "work_J_per_m2": 1.92}, {"start": "a shake of the best", "work_J_per_m2": 1.89, "ended": "as the one given"}, {"start": "the potential's lowest", "cells": 4, "work_J_per_m2": 1.86}, {"start": "the potential's lowest", "cells": 4, "cut": "another, which is stepped", "work_J_per_m2": 1.86}, {"start": "a shake of the best", "cells": 4, "work_J_per_m2": 1.87, "ended": "before it had converged"}, {"start": "the potential's lowest", "cells": 2, "cut": "another, which is stepped", "work_J_per_m2": 1.73, "ended": "as the one given"}, {"start": "a shake of the best", "cells": 2, "cut": "another, which is stepped", "work_J_per_m2": 1.73}], "relaxed_slab_r2SCAN": {"slab_gap_eV": 6.48, "ionisation_energy_of_the_highest_filled_level_which_may_be_a_surface_state_eV": {"upper_face": 8.07, "lower_face": 8.1}, "outermost_atoms_of_the_upper_face": [{"element": "F", "depth_ang": 0.0, "moved_outwards_ang": -0.46, "moved_sideways_ang": 0.88, "neighbours_ang": "2 Sr at 2.399, 1 F at 2.694", "bader_charge_e": -0.87}, {"element": "Sr", "depth_ang": 0.99, "moved_outwards_ang": 0.0, "moved_sideways_ang": 0.11, "neighbours_ang": "3 F at 2.400, 1 F at 2.475, 2 F at 2.572", "bader_charge_e": 1.72}, {"element": "F", "depth_ang": 2.31, "moved_outwards_ang": 0.12, "moved_sideways_ang": 0.07, "neighbours_ang": "1 Sr at 2.400, 1 Sr at 2.475, 2 Sr at 2.576, 2 F at 2.851, 2 F at 2.956, 1 F at 2.979", "bader_charge_e": -0.86}], "outermost_atoms_of_the_lower_face": [{"element": "F", "depth_ang": 0.0, "moved_outwards_ang": -0.45, "moved_sideways_ang": 0.86, "neighbours_ang": "2 Sr at 2.396, 1 F at 2.696", "bader_charge_e": -0.87}, {"element": "Sr", "depth_ang": 1.0, "moved_outwards_ang": 0.0, "moved_sideways_ang": 0.11, "neighbours_ang": "3 F at 2.397, 1 F at 2.474, 2 F at 2.575", "bader_charge_e": 1.72}, {"element": "F", "depth_ang": 2.32, "moved_outwards_ang": 0.12, "moved_sideways_ang": 0.07, "neighbours_ang": "1 Sr at 2.400, 1 Sr at 2.474, 2 Sr at 2.579, 2 F at 2.852, 2 F at 2.956, 1 F at 2.982", "bader_charge_e": -0.86}], "structure": {"cell_ang": [[4.093, 0.0, 0.0], [0.0, 4.093, 0.0], [0.0, 0.0, 29.9]], "atoms_ang": ["Sr 3.982 4.089 7.696", "F -0.861 2.042 6.701", "F -4.087 2.042 9.254", "Sr 6.133 6.138 10.587", "F 1.980 4.090 9.019", "F -2.045 4.092 12.001", "Sr 8.186 8.186 13.486", "F 4.092 6.139 12.072", "F 0.000 6.140 14.933", "Sr 10.233 10.233 16.380", "F 6.140 8.186 14.933", "F 2.045 8.188 17.794", "Sr 12.271 12.285 19.278", "F 8.187 10.236 17.863", "F 4.023 10.240 20.841", "Sr 14.212 14.331 22.165", "F 10.238 12.287 20.612", "F 5.260 12.285 23.156"]}}, "slab_in_the_wider_cell_r2SCAN": {"cell": "4.09 × 8.19 Å", "sort": "a stepped cut, which shares the atoms otherwise between the sides", "slab_gap_eV": 5.89, "ionisation_energy_of_the_highest_filled_level_which_may_be_a_surface_state_eV": 8.16, "outermost_atoms_of_either_face": [{"element": "F", "depth_ang": 0.0, "neighbours_ang": "2 Sr at 2.352, 1 F at 2.700", "bader_charge_e": -0.86}, {"element": "Sr", "depth_ang": 1.16, "neighbours_ang": "2 F at 2.352, 2 F at 2.503, 2 F at 2.562", "bader_charge_e": 1.73}], "structure": {"cell_ang": [[0.0, 4.093, 0.0], [-8.186, 0.0, 0.0], [0.0, 0.0, 29.9]], "atoms_ang": ["Sr 2.045 -2.047 6.289", "Sr 8.258 -4.094 9.143", "F 2.045 -4.094 7.831", "F -6.141 -0.001 5.131", "F 4.059 -2.047 7.777", "F 0.032 2.046 7.777", "Sr 4.019 -4.094 9.143", "Sr 10.232 -6.140 12.060", "F 2.045 -4.094 10.630", "F -4.100 -2.047 10.633", "F 6.138 -4.094 10.448", "F 0.004 -2.047 10.633", "Sr 6.138 -6.140 12.014", "Sr 12.278 -8.187 14.933", "F 4.092 -6.140 13.486", "F -2.048 -4.094 13.486", "F 8.185 -6.140 13.486", "F 2.045 -4.094 13.486", "Sr 8.185 -8.187 14.933", "Sr 14.325 -10.234 17.852", "F 6.138 -8.187 16.380", "F -0.001 -6.140 16.380", "F 10.232 -8.187 16.380", "F 4.092 -6.140 16.380", "Sr 10.232 -10.234 17.806", "Sr 16.445 -12.280 20.723", "F 8.190 -10.234 19.233", "F 2.045 -8.187 19.236", "F 12.273 -10.234 19.233", "F 6.138 -8.187 19.418", "Sr 12.205 -12.280 20.723", "Sr 18.418 -14.327 23.577", "F 10.232 -12.280 24.735", "F 2.045 -8.187 22.035", "F 12.245 -14.327 22.090", "F 8.218 -10.234 22.090"]}}, "notes_on_the_results": {"doubts": ["The wider slab's relaxation reaches its held middle, whose bonds changed by up to 5.0% and whose forces reach 0.2 eV/Å. So a thicker slab may give a lower work."]}, "run_times": ["r²SCAN relaxation of the crystal, in VASP (3 atoms): 103 s on 16 vCPUs (AMD EPYC).", "a search of cuts and their faces on the learned potential PET-MAD (18 atoms): 107 s on 16 vCPUs (AMD EPYC).", "r²SCAN relaxation of a slab, in VASP (18 atoms): 793 s on 16 vCPUs (AMD EPYC).", "r²SCAN relaxation of a slab, from a shake, in VASP (18 atoms): 1,625 s on 16 vCPUs (Intel Xeon).", "r²SCAN single point of the closed cell, in VASP, 2 runs (18 atoms): 78 to 137 s each on 16 vCPUs (AMD EPYC).", "r²SCAN single point of a slab, in VASP, 3 runs (18 atoms): 260 to 843 s each on 16 vCPUs (AMD EPYC, Intel Xeon).", "r²SCAN single point of a partly opened cut, in VASP, 11 runs (18 atoms): 117 to 255 s each on 16 vCPUs (AMD EPYC, Intel Xeon).", "PBEsol relaxation of the crystal, in VASP (3 atoms): 14 s on 16 vCPUs (AMD EPYC).", "PBEsol single point of the closed cell, in VASP (18 atoms): 52 s on 16 vCPUs (AMD EPYC).", "PBEsol single point of a slab, in VASP, 2 runs (18 atoms): 189 to 271 s each on 16 vCPUs (AMD EPYC, Intel Xeon).", "PBEsol single point of a partly opened cut, in VASP (18 atoms): 88 s on 16 vCPUs (AMD EPYC).", "r²SCAN+rVV10 single point of the closed cell, in VASP (18 atoms): 76 s on 16 vCPUs (AMD EPYC).", "r²SCAN+rVV10 single point of a slab, in VASP, 2 runs (18 atoms): 215 to 311 s each on 16 vCPUs (AMD EPYC, Intel Xeon).", "r²SCAN+rVV10 single point of a partly opened cut, in VASP (18 atoms): 177 s on 16 vCPUs (AMD EPYC).", "HSE06 single point of the closed cell, in VASP (18 atoms): 984 s on 32 vCPUs (AMD EPYC).", "HSE06 single point of a slab, in VASP, 3 runs (18 to 36 atoms): 2,264 to 2,436 s each on 32 vCPUs (AMD EPYC, Intel Xeon).", "a search of faces in a wider cell on the learned potential PET-MAD, 8 runs (36 to 72 atoms): 654 to 8,220 s each on 16 vCPUs (AMD EPYC).", "r²SCAN relaxation of a slab, in VASP, 7 runs (36 to 72 atoms): 346 to 7,134 s each on 32 vCPUs (AMD EPYC).", "r²SCAN relaxation of a slab, from a shake, in VASP, 2 runs (36 to 72 atoms): 1,902 to 6,658 s each on 32 vCPUs (AMD EPYC, Intel Xeon).", "r²SCAN single point of a slab, in VASP, 4 runs (36 atoms): 264 to 596 s each on 32 vCPUs (AMD EPYC, Intel Xeon).", "PBEsol single point of a slab, in VASP, 2 runs (36 atoms): 294 to 313 s each on 32 vCPUs (AMD EPYC).", "r²SCAN+rVV10 single point of a slab, in VASP, 2 runs (36 atoms): 484 to 486 s each on 32 vCPUs (AMD EPYC).", "r²SCAN phonons and stiffness of the unstrained crystal, in VASP (24 atoms): 442 s on 32 vCPUs (AMD EPYC)."]}